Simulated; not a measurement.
{"material": "amorphous Si₈₃Mg₁₁La₆ oxide", "family": "silicate, aluminate and oxynitride glasses", "design": {"Al": 0, "Mg": 11, "Sr": 0, "La": 6, "Y": 0, "Sc": 0, "Ta": 0, "Ti": 0, "nitrogen": 0}, "nominal_atomic_percent": {"Si": 29.02, "Mg": 3.85, "La": 2.1, "O": 65.03}, "method": "One small cell of this glass, which a learned potential quenched from the melt. r²SCAN in the DFT code relaxed the atoms without spin, in a cell whose volume the potential had set, and HSE06 was run on the result. A gap lies between a cell's highest filled and lowest empty levels at Γ, so tail and defect states count. The formation energy is from the elements' crystals and O₂ and N₂ molecules, with no correction. The quench is many orders of magnitude faster than any real melt's, and the glass has no hydrogen or pores, so a deposited film may be denser or lighter. This composition may crystallise or unmix when it is really melted.", "check_against_measurements": "None of these values has been checked against measurements.", "atoms_in_the_cell": {"La": 2, "Mg": 3, "O": 52, "Si": 23}, "shows_crystalline_order": false, "formation_energy_ev_per_atom": -2.981, "r2scan_gap_ev": 4.339, "hse06_gap_ev": 5.876, "relaxation": {"converged": true, "steps": 6, "energy_change_ev": -0.086, "largest_force_left_ev_per_angstrom": 0.049}, "structure_from_the_learned_potential": {"cubic_cell_side_angstrom": 10.597, "positions_angstrom": {"La": [[5.071, 4.735, 4.016], [2.353, 3.651, 0.949]], "Mg": [[5.446, 7.083, 1.538], [1.312, 3.835, 4.867], [9.849, 4.925, 6.873]], "O": [[3.165, 6.545, 7.324], [5.872, 5.599, 8.192], [7.937, 0.29, 2.174], [3.555, 8.209, 9.388], [3.242, 8.643, 3.344], [1.403, 6.821, 9.258], [5.641, 3.755, 5.882], [8.863, 2.614, 3.05], [6.25, 1.471, 8.953], [3.154, 3.426, 5.416], [4.091, 0.106, 9.001], [7.513, 2.376, 0.633], [10.144, 9.971, 4.112], [2.995, 6.423, 4.699], [1.089, 4.424, 2.918], [3.806, 6.22, 2.266], [6.306, 2.262, 2.946], [9.879, 3.629, 5.389], [10.216, 10.181, 1.062], [1.624, 0.041, 2.598], [3.725, 5.576, 9.741], [5.355, 9.361, 4.731], [7.368, 6.801, 0.686], [1.879, 9.775, 7.994], [5.548, 3.778, 10.124], [7.347, 7.601, 8.695], [8.601, 8.347, 2.402], [1.364, 8.015, 6.104], [7.884, 9.297, 5.513], [3.923, 3.095, 2.546], [3.983, 3.696, 7.996], [0.515, 1.819, 4.194], [10.287, 4.829, 8.79], [2.07, 9.99, 0.036], [1.817, 10.449, 5.35], [9.357, 5.886, 2.478], [6.006, 10.016, 7.226], [4.312, 0.463, 3.079], [9.61, 7.165, 10.062], [6.72, 6.269, 3.004], [5.501, 8.885, 2.049], [6.147, 7.501, 6.385], [5.021, 1.547, 0.738], [8.067, 9.236, 0.018], [1.239, 7.019, 2.712], [4.544, 1.502, 6.821], [10.2, 9.925, 6.694], [8.201, 5.853, 6.83], [0.577, 5.416, 0.649], [1.226, 1.799, 0.683], [1.022, 5.415, 6.076], [8.759, 1.181, 5.322]], "Si": [[5.233, 0.612, 7.974], [9.193, 10.205, 5.436], [4.298, 3.077, 6.489], [1.192, 9.546, 6.568], [8.044, 6.815, 2.256], [2.093, 6.583, 6.09], [0.951, 0.237, 4.027], [4.843, 1.775, 2.355], [8.731, 9.675, 1.447], [2.877, 9.7, 9.277], [4.664, 9.471, 3.258], [1.115, 0.233, 1.058], [2.801, 7.115, 3.198], [6.967, 6.57, 7.466], [8.099, 7.709, 10.084], [6.334, 9.057, 5.958], [0.352, 5.707, 2.277], [7.713, 1.883, 2.185], [2.961, 6.796, 8.912], [0.093, 6.0, 9.749], [4.853, 4.649, 8.939], [6.13, 2.261, 10.356], [9.556, 2.354, 4.513]]}}, "structure_relaxed_by_dft": {"cubic_cell_side_angstrom": 10.597, "positions_angstrom": {"La": [[5.074, 4.736, 4.06], [2.329, 3.628, 0.937]], "Mg": [[5.482, 7.094, 1.584], [1.297, 3.816, 4.856], [9.841, 4.925, 6.87]], "O": [[3.157, 6.537, 7.302], [5.911, 5.58, 8.176], [7.938, 0.29, 2.161], [3.575, 8.212, 9.353], [3.255, 8.638, 3.366], [1.41, 6.826, 9.251], [5.627, 3.735, 5.886], [8.833, 2.614, 3.058], [6.205, 1.513, 8.953], [3.136, 3.412, 5.421], [4.066, 0.122, 9.004], [7.484, 2.377, 0.634], [10.131, 9.981, 4.119], [3.006, 6.398, 4.684], [1.105, 4.431, 2.905], [3.828, 6.238, 2.26], [6.286, 2.242, 2.947], [9.869, 3.639, 5.366], [10.226, 10.18, 1.07], [1.628, 0.035, 2.599], [3.743, 5.596, 9.706], [5.35, 9.369, 4.754], [7.379, 6.819, 0.695], [1.878, 9.756, 7.975], [5.539, 3.8, 10.128], [7.349, 7.614, 8.71], [8.622, 8.348, 2.397], [1.356, 7.998, 6.076], [7.874, 9.302, 5.528], [3.893, 3.087, 2.576], [3.996, 3.683, 7.989], [0.499, 1.817, 4.179], [10.304, 4.838, 8.776], [2.074, 9.953, 0.036], [1.801, 10.45, 5.346], [9.38, 5.889, 2.479], [6.015, 10.022, 7.264], [4.308, 0.459, 3.089], [9.618, 7.164, 10.066], [6.754, 6.277, 3.018], [5.52, 8.898, 2.078], [6.146, 7.517, 6.417], [4.985, 1.576, 0.749], [8.08, 9.251, 0.019], [1.252, 7.029, 2.716], [4.524, 1.481, 6.801], [10.19, 9.901, 6.689], [8.222, 5.89, 6.823], [0.604, 5.429, 0.647], [1.251, 1.761, 0.663], [1.026, 5.393, 6.07], [8.758, 1.186, 5.339]], "Si": [[5.216, 0.625, 7.98], [9.179, 10.21, 5.442], [4.283, 3.057, 6.482], [1.176, 9.526, 6.548], [8.066, 6.82, 2.263], [2.09, 6.559, 6.065], [0.936, 0.236, 4.022], [4.816, 1.777, 2.367], [8.74, 9.675, 1.449], [2.869, 9.684, 9.257], [4.671, 9.471, 3.277], [1.126, 0.206, 1.053], [2.816, 7.108, 3.189], [6.995, 6.588, 7.473], [8.111, 7.723, 10.09], [6.328, 9.067, 5.983], [0.376, 5.722, 2.267], [7.696, 1.88, 2.186], [2.958, 6.797, 8.885], [0.098, 5.997, 9.741], [4.869, 4.659, 8.917], [6.096, 2.279, 10.369], [9.544, 2.356, 4.518]]}}, "run_times": ["a learned potential's quench at 7 K/ps in LAMMPS, 4 melts to a run, 4 runs (398 to 400 atoms): 2,410 to 3,848 s each on 4 vCPUs (AMD EPYC).", "a learned potential's quench of 6 small cells in LAMMPS (80 atoms): 170 s on 4 vCPUs (Intel Xeon).", "r²SCAN relaxation, 6 runs (80 atoms): 35 to 119 s each on 16 vCPUs (Intel Xeon).", "r²SCAN single point, 6 runs (80 atoms): 7 to 14 s each on 16 vCPUs (Intel Xeon).", "HSE06 single point, 6 runs (80 atoms): 18 to 39 s each on 16 vCPUs (Intel Xeon)."]}